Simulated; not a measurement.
{"formula": "FrBCl4", "space_group": "Pmn2_1", "property": "orbital make-up of the electronic states", "method": {"name": "r²SCAN+rVV10, with Löwdin's projections of the states", "program": "our DFT code", "known_error": "In our tests on 61 crystals, our DFT code and VASP agreed within 0.05 eV on a centre and 1 point on a share nine times in ten, but another choice of orbitals often changes a share by 10 to 60% of itself, and typically moves a centre by 0.1 eV, or by 0.3 for an early metal's d and 0.7 for a metal's p."}, "notes": ["Our DFT code projects the states on free atoms' orbitals, made orthogonal by Löwdin's method, and our own script averages over energy, so counts and shares are approximate.", "A shell's centre is the mean energy of the middle 80% of its filled states, over all its element's atoms, and its marks are the means around their 10% and 90% points. Its count includes its share of the bonds, so a formally empty shell has one too.", "Energies are from the valence-band top, and states are counted down to −17 eV. A shell may have gaps between its marks, so its centre is a mean and needn't be a level. Weight in a distant band can pull a mark far out, and the centre too.", "The shares of the highest filled and the lowest empty state are means over any states that are degenerate with them. Those within 0.3 eV can differ, since a flatter band nearby can outweigh that state.", "The values leave out spin–orbit coupling.", "The remaining notes are on the crystal's structure and ground state.", "Nearly all the compounds of Fr from which the hull is built are copies of like elements' compounds, so a missing competing phase is likelier than usual.", "The gap of a halide in r²SCAN+rVV10 is typically 25 to 35% too narrow, by our tests."], "caution": "Some of these results are doubtful; see the notes after them.", "structure": {"cell": {"a": 9.115, "b": 5.792, "c": 7.032}, "sites": [["Fr", "2a", 0, 0.1188, 0], ["B", "2a", 0, 0.7419, 0.4541], ["Cl", "2a", 0, 0.0612, 0.4871], ["Cl", "2a", 0, 0.6101, 0.6948], ["Cl", "4b", 0.1644, 0.6502, 0.3165]], "relaxed_in": "r²SCAN+rVV10", "starting_structure": "a guess, made by putting other elements into another crystal's structure, with its cell estimated from like compounds, by learned potentials and a fit to DFT's volumes"}, "values": {"filled_shells": {"B 2p": {"electrons_per_atom": 2.1, "centre_eV": null, "lower_mark_eV": null, "upper_mark_eV": -3.5}, "Cl 3p": {"electrons_per_atom": 5.3, "centre_eV": -1.52, "lower_mark_eV": -4.5, "upper_mark_eV": -0.2}}, "shares_within_0.3_eV_of_the_valence_band_top_percent": {"Cl 3p": 99, "the rest": 1}, "shares_within_0.3_eV_of_the_conduction_band_bottom_percent": {"Cl 3p": 2, "B 2p": 1, "the rest": 97}, "shares_of_the_highest_filled_state_percent": {"Cl 3p": 99, "the rest": 1}, "shares_of_the_lowest_empty_state_percent": {"the rest": 99}}, "ground_state": {"method": "r²SCAN+rVV10", "program": "our DFT code", "energy_above_hull_meV_per_atom": 0, "magnetic_order": "none"}, "notes_on_the_results": {"notes": ["Part of B 2p lies far down, among the s bands, which pull its lower mark down to −14.0 eV, and can pull its centre too, which comes out at −7.32 eV, so neither is given as a value.", "The rest of the states lies in shells that aren't named, such as most elements' outer s, or in no orbital, as between the atoms. At the conduction-band bottom it is so large that the named shells are a poor description. Most metals' empty p shells aren't projected on, so their neighbours' counts and shares take in part of that weight."]}, "run_times": {"this_property": ["Our DFT code, r²SCAN+rVV10 single point with density of states (12 atoms, 60 k-points, 480-point k-mesh for the density of states): 63 s on 16 vCPUs (Intel Xeon)."]}}